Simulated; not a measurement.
{"property": "local vibrational modes of a defect", "host": "4H-SiC", "formula": "SiC", "defect": "N on a site of C paired with a vacancy of Si", "symbol": "N_C–v_Si", "charge": "-3", "space_group_of_the_host": "P6_3mc", "series": ["Local modes of N on a site of C paired with another defect, in 4H-SiC", "Local modes of N_C–v_Si in 4H-SiC, by charge", "Local modes of N_C–v_Si(-3) across hosts"], "method": "Every value is calculated by DFT, and not measured, in the plane-wave PAW program VASP 6.6.1, and is in the meta-GGA r²SCAN unless it's under another method's name. The cell has 96 sites, on the lattice of r²SCAN in our DFT code, with one mean-value k-point, a cutoff of 500 eV and the PAW files C_GW_new, N_GW_new and Si. Its charge has a uniform background, and its forces no correction for that. Each run began with a rough one in PBEsol, from neutral atoms, whose mismatch in charge can set off a BRMIX warning there. The form and spin that it starts from were the lowest at this charge in HSE06, in a search of many sites, shapes and spins in our DFT code, on an earlier build, in which this charge is stable for some Fermi levels. That leaves out states whose carrier spreads into the host's bands. Such a search misses a lower form in about 4% of cases. r²SCAN relaxed that start, and moved the light atom (N#1) by ±0.02 Å along three axes. The other force constants began as the perfect supercell's in r²SCAN, with guessed springs for new bonds. Those that a local mode needs were then calculated, by further moves along it, until at least 95% of it lay along calculated moves. That analysis is by our own code. To compare methods, the screened hybrid HSE06 and the GGAs PBEsol and RPBE were each set to relax the defect in that cell, and to move one light atom there along its stiffest axis. All keep that one lattice. Each method's own would change its values. There is no dispersion term, spin–orbit coupling, temperature or zero-point expansion of the lattice.", "lab_check": "For modes of heavier atoms, r²SCAN passed a check against 45 measured lines in semiconductors, with none in an oxide. It found no mode for one. Its harmonic values of the rest were 2.0% off on average and 9% at worst, and its changes between defects in one host were 8% off, with the right sign in 269 of the 270 that were over 3%. HSE06 was about 2% off, and PBEsol and RPBE 3 to 4% too low. Over both H and heavier atoms, 45 isotope shifts were 4.6% off. Most of the measured lines were read in abstracts, reviews and tables, and no mode in a gap of the host's bands was among them.", "known_error": "In 95 defects in oxides, nitrides and other crystals with wide gaps, a cell of about twice this size changed local modes by 0.5% on average and 2.6% at most, but for one that relaxed otherwise. A 2×2×2 k-mesh changed those of about 120 defects by 0.2% on average and 3% at most. Harder PAW files at 950 eV changed 115 defects' modes by 0.5% on average and 7% at most. Moving every atom changed three defects' by at most 0.2%. A mode near a band's edge can count as local in one cell and not in another, and one can be missed if it's weakly localised, above all in a gap, or if it lies mostly on a displaced neighbour. Under 1,000 cm⁻¹ HSE06's values, which come from its forces, are now and then rough. ", "definitions": "A local mode here lies outside the perfect crystal's phonon bands (over 1% above their top, or in a gap and 2.5% clear of them), and has at least 30% of its kinetic energy on the light atoms and their neighbours. The defect's other atoms may have modes of their own, which are given apart, and only where they were calculated and lie over 2% above the bands. The point group is that of the atoms within about 3 Å of the defect, to 0.05 Å. Modes that it makes degenerate are given as one, at their mean, since the cell's shape and its k-points can split them, and can lower the point group too. Wavenumbers are harmonic unless they're called anharmonic, and are for each element's commonest isotope. Whether a mode shows in infrared absorption or Raman scattering isn't calculated. A light atom's force constants and own wavenumbers are with every other atom held, along its three principal axes, and aren't lines of a spectrum. Its quartiles are those of the wavenumbers among which its kinetic energy along that axis is shared once all atoms move. Inside the host's bands these are rough, since they rest mostly on the perfect crystal's force constants, and are no sharp lines. A small v is a vacancy.", "structure_in_r²SCAN": {"shape": "One N lies on a 4-fold site of C, with 3 Si at 1.76 Å. A 4-fold site of Si is empty, 2.17 Å from the N.", "point_group": "Cs", "atoms_Å": {"N#1": "0.000 0.000 0.000", "Si#2": "-1.499 -0.613 0.698", "Si#3": "0.000 0.260 -1.744", "Si#4": "1.500 -0.612 0.698"}, "largest_force_left_eV/Å": 0.003}, "electrons_in_r²SCAN": {"net_spin_μB": 0, "least_gap_within_one_spin_at_the_k_point_eV": 1.64, "energies_of_other_net_spins_above_it_unrelaxed_eV": {"2 μB": 1.74}}, "top_of_the_host's_phonon_bands_in_r²SCAN": "956 cm⁻¹, from the force constants of a perfect cell of 160 sites. Those lack the long-range field of the longest longitudinal optical waves, which may lie higher, or in a gap. Without that field a gap among the optical bands can also close, and a mode in it then isn't listed.", "local_modes": "In r²SCAN none was found about N#1, whose motion is shared among the host's own modes, or only weakly localised.", "light_atoms_in_r²SCAN": [{"atom": "N#1", "neighbours_Å": {"Si#3": 1.763, "Si#2": 1.763, "Si#4": 1.764}, "principal_axes": [{"axis": "-1.00 -0.01 0.01", "force_constant_eV/Å²": 30.8, "own_wavenumber_cm⁻¹": 774, "quartiles_cm⁻¹": [770, 840, 870]}, {"axis": "0.01 -0.37 0.93", "force_constant_eV/Å²": 30.2, "own_wavenumber_cm⁻¹": 766, "quartiles_cm⁻¹": [770, 820, 860]}, {"axis": "0.00 0.93 0.37", "force_constant_eV/Å²": 10.5, "own_wavenumber_cm⁻¹": 452, "quartiles_cm⁻¹": [350, 450, 530]}]}], "own_wavenumber_of_N#1_along_its_stiffest_axis": {"by_method_cm⁻¹": {"r²SCAN": 774, "HSE06": 782, "PBEsol": 760, "RPBE": 760}, "methods'_range_as_%_of_their_mean": 2.8}, "bonds_by_method_Å": {"mean from N#1 to Si#3, Si#2 and Si#4": {"r²SCAN": 1.764, "HSE06": 1.762, "PBEsol": 1.767, "RPBE": 1.77}}, "host_crystal": {"primitive_cell_Å": ["3.0779 0.0000 0.0000", "-1.5390 2.6655 0.0000", "0.0000 0.0000 10.0772"], "supercell_matrices": {"96 sites": [[4, 2, 0], [-2, 2, 0], [1, 2, 1]]}}, "run_times": ["r²SCAN relaxation, force constants and local modes, in VASP, in the small cell (95 atoms): 865 s on 16 vCPUs (AMD EPYC).", "HSE06 relaxation and displacements, in VASP, in the small cell (95 atoms): 650 s on 32 vCPUs (AMD EPYC).", "PBEsol relaxation and displacements, in VASP, in the small cell (95 atoms): 238 s on 16 vCPUs (AMD EPYC).", "RPBE relaxation and displacements, in VASP, in the small cell (95 atoms): 251 s on 16 vCPUs (AMD EPYC).", "r²SCAN single point at another spin, in VASP, in the small cell (95 atoms): 152 s on 16 vCPUs (AMD EPYC)."]}